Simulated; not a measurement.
{"series": "Pairs of Sc on a site of Si with a defect between the sites in 4H-SiC, at the charge +1", "what_changes": "the partner", "about": "These values are gathered from the members' own records, and the series may have further members that aren't given here. A pair of members is compared in the methods that have both. The methods disagree on it if two put it in opposite orders, each by more than any stated margin, and it's otherwise too close to tell if one is within that margin. Signs are counted likewise. A percentage is null where the mean size is within the margin. Agreement between methods doesn't show that they're right.", "quantities": [{"quantity": "the relaxation volume with the Fermi level tied to the conduction band's edge, in Å³", "methods_and_checks": ["Plane-wave PAW DFT, from supercells' stresses, with each method on its own lattice. Against measurements, and as a share of their mean size, HSE06 missed the volumes of 12 dopants in Si, Ge, GaAs and diamond by 20% on average, the pressure shifts of 16 levels in Si, Ge, GaAs and InP by 19%, and the traceless dipoles of 6 defects in Si and diamond by 26%, with every clear sign right. Most of those levels' shifts are largely the band's own. No other host was checked, and so no oxide or nitride."], "members": [{"member": "an interstitial C", "HSE06": 19.6, "DD-r²SCAN": 19.9, "r²SCAN": 19.8}, {"member": "an interstitial F", "HSE06": 18.9, "DD-r²SCAN": 19.1, "r²SCAN": 19.3}, {"member": "an interstitial O", "HSE06": 18.0, "DD-r²SCAN": 18.2, "r²SCAN": 18.3}], "agreement": {"margin": 0.7, "all methods": {"on_each_member's_sign": {"agree": 3, "disagree": 0}, "on_each_pair's_order": {"agree": 2, "disagree": 0, "too_close_to_tell": 1}}, "DD-r²SCAN against HSE06": {"on_each_member's_sign": {"agree": 3, "disagree": 0}, "on_each_pair's_order": {"agree": 2, "disagree": 0, "too_close_to_tell": 1}, "mean_difference": 0.233, "mean_absolute_difference_as_percent_of_the_mean_size": 1.2, "mean_absolute_difference_in_changes_between_members_as_percent_of_their_mean_size": 6.2}, "r²SCAN against HSE06": {"on_each_member's_sign": {"agree": 3, "disagree": 0}, "on_each_pair's_order": {"agree": 2, "disagree": 0, "too_close_to_tell": 1}, "mean_difference": 0.3, "mean_absolute_difference_as_percent_of_the_mean_size": 1.6, "mean_absolute_difference_in_changes_between_members_as_percent_of_their_mean_size": 12.5}}}]}